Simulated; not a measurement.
{"subject": "Diffusion of H as an interstitial along the Σ9 (221)[1-10] symmetric tilt boundary of CoSi2 (fluorite)", "series": ["Interstitials diffusing along the Σ9 (221)[1-10] symmetric tilt boundary of CoSi2 (fluorite), in which the moving element changes", "Diffusion of H as an interstitial along grain boundaries of CoSi2 (fluorite), in which the boundary changes"], "method": "Plane-wave PAW r²SCAN, at a cutoff of 510 eV, with no spin–orbit coupling, zero-point energy, tunnelling or entropy. The periodic cell has 252 sites and one defect, 11.3 Å from its images. Its size is fixed, as are the atoms at its second boundary, 12.5 Å away. The perfect crystal's cell has 96 sites, and meshes that are about as dense. A learned potential proposed the defect's forms and the hops between them, some of several atoms at once, within about 4.5 Å of the boundary. An optimiser of ours then relaxed on r²SCAN's forces the forms that might be lowest, and the forms and saddles of the lowest routes, aiming at 0.03 eV/Å, on 4 k-points and with a Gaussian smearing of 0.25 eV. Those runs had no spin. Hops in which atoms pass from site to site in a ring round the cell, or that take an antisite about half its width from the rest of the defect, were left out. Each relaxed hop was traced from end to end, in steps that move no atom by more than about 0.7 Å, so a short one may have no points but its ends and its top. No frequencies were calculated. Each energy is a single point on 20 k-points, with a search for lower electronic states, extrapolated from a smearing of 0.15 eV. There the program solves a few k-points and interpolates to the rest, and the search's trials take a coarser mesh. The other methods are such single points on r²SCAN's deciding structures, on 20 k-points, scaled to their own volume of CoSi2: PBEsol (480 eV, lengths × 0.9993) and RPBE (480 eV, lengths × 1.0144). Lengths, charges and moments are r²SCAN's. A route is a chain of hops that carries H on without end, at least partly along the named direction, and its migration barrier is its highest point over that defect's lowest form. Each migration barrier counts from the lowest state in its own cell, so where the boundary binds the mover it can have a higher one than the crystal and still carry more.", "known_errors": "In random cases without a gap, a second search, twice as hard and on another potential, changed the easiest direction's value by 0.03 eV on average (2% of the mean value), and by over 0.1 eV in 4 of 32, and the other direction's by 0.02 eV on average (1% of the mean value), and by over 0.1 eV in 3 of 32. In tests, mostly of metals' grain boundaries, a new search in a cell of about twice the area changed the easiest direction's value by 0.15 eV on average (8% of the mean value), and by over 0.1 eV in 7 of 12, and the other direction's by 0.13 eV on average (6% of the mean value), and by over 0.1 eV in 3 of 11. One ordered boundary or interface at 0 K isn't a real one, which is more disordered and has many routes. ", "lab_check": "Too few measurements could be compared to pass or fail our migration barriers in conducting compounds. The mean error of r²SCAN was 1.56 eV for 3 loosely measured activation energies of guests in films of TiN (205% of their size, with all of ours too high). Such measurements disagree widely, and a film may have open gaps between its grains.", "clean_boundary": {"method": "r²SCAN", "crystal": "fluorite", "sigma": 9, "disorientation_deg": 38.94, "energy_J_m2": 0.974, "excess_volume_A": 0.09, "work_of_separation_J_m2": 2.75, "roomiest_hole_radius_A": 2.41, "roomiest_hole_radius_in_the_bulk_A": 2.3, "repeat_in_coincidence_cells": 1, "found_by": "A search of 718 trials on interatomic potentials, ranked by the learned PET-MAD, varied the grains' slide, the boundary's number of atoms and its repeat, at the crystal's composition. r²SCAN relaxed the lowest candidates, and this is the lowest of those that ended soundly, or the simplest that ties with it. Another form lies within 3% of its energy."}, "in_the_perfect_crystal": [{"defect": "H as an interstitial", "searched": {"PET-MAD": {"starts": 19, "forms": 1, "paths": 6}, "r²SCAN": {"forms": 1, "paths": 1, "further_tops_looked_at": 1}}, "forms": [{"form": "A", "H": {"neighbours_A": {"Co": [1.45], "Si": [1.99, 1.99, 2.0, 2.0]}, "next_atom_beyond_those_A": 2.88, "Voronoi_volume_A3": 8.7, "Bader_charge_e": -0.3}, "over_the_lowest_form_eV": {"r²SCAN": 0.0}}], "main_hops": [{"hop": 1, "between_forms": ["A", "A"], "atoms_that_move_A": [["H", 2.69]], "H_at_the_top": {"neighbours_A": {"Si": [1.63, 1.63], "Co": [1.69, 1.83]}, "next_atom_beyond_those_A": 2.85, "Voronoi_volume_A3": 9.1, "Bader_charge_e": -0.67}, "top_over_its_two_ends_eV": {"r²SCAN": [0.2, 0.2]}, "top_over_the_lowest_form_eV": {"r²SCAN": 0.2}}], "lowest_route_in_any_direction": {"hops_in_a_repeat": 2, "repeat_A": 3.76, "highest_hop": 1, "migration_barrier_eV": {"r²SCAN": 0.2, "PBEsol": 0.3, "RPBE": 0.21}}}], "at_the_boundary": [{"defect": "H as an interstitial", "searched": {"PET-MAD": {"starts": 87, "forms": 27, "paths": 368}, "r²SCAN": {"forms": 5, "paths": 5, "further_tops_looked_at": 14}}, "forms": [{"form": "A", "H": {"height_A": 0.62, "neighbours_A": {"Co": [1.58, 1.66]}, "next_atom_beyond_those_A": 2.17, "Voronoi_volume_A3": 10.2, "Bader_charge_e": -0.21}, "over_the_lowest_form_eV": {"r²SCAN": 0.0}}, {"form": "B", "H": {"height_A": 0.21, "neighbours_A": {"Co": [1.56], "Si": [1.78, 1.79, 2.11]}, "next_atom_beyond_those_A": 2.72, "Voronoi_volume_A3": 11.2, "Bader_charge_e": -0.53}, "over_the_lowest_form_eV": {"r²SCAN": 0.3}}, {"form": "C", "H": {"height_A": 0.83, "neighbours_A": {"Co": [1.47]}, "next_atom_beyond_those_A": 2.0, "Voronoi_volume_A3": 10.5, "Bader_charge_e": -0.25}, "over_the_lowest_form_eV": {"r²SCAN": 0.43}}, {"form": "D", "H": {"height_A": 1.66, "neighbours_A": {"Co": [1.45]}, "next_atom_beyond_those_A": 1.88, "Voronoi_volume_A3": 8.6, "Bader_charge_e": -0.27}, "over_the_lowest_form_eV": {"r²SCAN": 0.7}}], "main_hops": [{"hop": 1, "between_forms": ["B", "C"], "atoms_that_move_A": [["H", 2.3]], "H_at_the_top": {"height_A": 0.01, "neighbours_A": {"Co": [1.61, 2.05], "Si": [1.73, 1.77]}, "next_atom_beyond_those_A": 2.69, "Voronoi_volume_A3": 10.4, "Bader_charge_e": -0.48}, "top_over_its_two_ends_eV": {"r²SCAN": [0.36, 0.23]}, "top_over_the_lowest_form_eV": {"r²SCAN": 0.65}}, {"hop": 2, "between_forms": ["C", "D"], "atoms_that_move_A": [["H", 2.28]], "H_at_the_top": {"height_A": 1.66, "neighbours_A": {"Co": [1.45]}, "next_atom_beyond_those_A": 1.88, "Voronoi_volume_A3": 8.6, "Bader_charge_e": -0.27}, "top": "Its higher end, as no barrier was found between the two.", "top_over_its_two_ends_eV": {"r²SCAN": [0.27, 0.0]}, "top_over_the_lowest_form_eV": {"r²SCAN": 0.7}}, {"hop": 3, "between_forms": ["B", "A"], "atoms_that_move_A": [["H", 2.52]], "H_at_the_top": {"height_A": 0.42, "neighbours_A": {"Co": [1.56, 2.08], "Si": [1.76, 1.85]}, "next_atom_beyond_those_A": 2.43, "Voronoi_volume_A3": 9.8, "Bader_charge_e": -0.37}, "top_over_its_two_ends_eV": {"r²SCAN": [0.47, 0.77]}, "top_over_the_lowest_form_eV": {"r²SCAN": 0.77}}, {"hop": 4, "between_forms": ["A", "D"], "atoms_that_move_A": [["H", 2.81]], "H_at_the_top": {"height_A": 1.34, "neighbours_A": {"Co": [1.51], "Si": [1.72, 1.74]}, "next_atom_beyond_those_A": 2.13, "Voronoi_volume_A3": 8.8, "Bader_charge_e": -0.52}, "top_over_its_two_ends_eV": {"r²SCAN": [0.89, 0.2]}, "top_over_the_lowest_form_eV": {"r²SCAN": 0.89}}], "lowest_route_along_[1-10]": {"hops_in_a_repeat": 2, "repeat_A": {"[1-10]": 3.76, "[11-4]": 0.0}, "highest_hop": 1, "migration_barrier_eV": {"r²SCAN": 0.65, "PBEsol": 0.67, "RPBE": 0.59}}, "lowest_route_along_[11-4]": {"hops_in_a_repeat": 8, "repeat_A": {"[1-10]": 7.52, "[11-4]": 11.28}, "highest_hop": 4, "migration_barrier_eV": {"r²SCAN": 0.89, "PBEsol": 0.87, "RPBE": 0.79}}}], "result": {"in the perfect crystal": {"migration_barrier_eV": {"r²SCAN": 0.2, "PBEsol": 0.3, "RPBE": 0.21}}, "along [1-10]": {"migration_barrier_eV": {"r²SCAN": 0.65, "PBEsol": 0.67, "RPBE": 0.59}}, "along [11-4]": {"migration_barrier_eV": {"r²SCAN": 0.89, "PBEsol": 0.87, "RPBE": 0.79}}, "segregation_energy_eV_negative_if_bound": {"r²SCAN": -0.7, "PBEsol": -0.68, "RPBE": -0.63}, "easiest_top_over_the_lowest_state_in_the_perfect_crystal_eV": {"r²SCAN": -0.04, "PBEsol": 0.0, "RPBE": -0.05}, "easiest_direction_less_the_perfect_crystal_eV": {"r²SCAN": 0.45, "PBEsol": 0.37, "RPBE": 0.37}, "agreement": "The methods agree on the sign. In r²SCAN, PBEsol and RPBE the migration barrier is higher along the boundary. They span 0.08 eV, or 18% of the largest.", "with_the_segregation_energy_counted": {"about": "That difference plus the segregation energy is the change in the activation energy of the flux that this defect carries, while it's dilute and in equilibrium with the perfect crystal. A strongly bound one soon fills its sites, and then gains less. Another defect may carry more.", "easiest_direction_less_the_perfect_crystal_eV": {"r²SCAN": -0.25, "PBEsol": -0.31, "RPBE": -0.26}, "agreement": "The methods agree on the sign. In r²SCAN, PBEsol and RPBE that flux has a lower activation energy along the boundary. They span 0.06 eV, or 19% of the largest."}, "log10_rates": {"about": "The common logarithm of (kT/h) exp(−E/kT), per second, with that migration barrier as E. The prefactor is assumed, and entropies and correlation are left out, so it may be off by a few powers of ten. It's for a defect that is already there.", "at_100_C": {"easiest direction": {"r²SCAN": 4.1, "PBEsol": 3.8, "RPBE": 4.9, "spread": 1.1}, "perfect crystal": {"r²SCAN": 10.2, "PBEsol": 8.8, "RPBE": 10.1, "spread": 1.4}}, "at_400_C": {"easiest direction": {"r²SCAN": 8.3, "PBEsol": 8.1, "RPBE": 8.7, "spread": 0.6}, "perfect crystal": {"r²SCAN": 11.6, "PBEsol": 10.9, "RPBE": 11.6, "spread": 0.7}}}}, "structures": {"of": "H as an interstitial, at the boundary, relaxed in r²SCAN", "cell_A": [[11.276, 0.0, 0.0], [0.0, 11.276, 0.0], [0.0, 0.0, 24.9794]], "boundary_at_z_A": 12.49, "symbols": "Si Co Si Si Co Si Si Si Si Co Si Si Co Si Si Co Si Si Co Si Si Si Si Co Si Si Co Si Si Co Si Si Co Si Si Si Si Co Si Si Co Si Co Si Si Co Si Si Co Si Si Co Si Si Co Si Si Co Si Si Co Si Si Co Si Si Co Si Si Co Si Si Co Si Si Co Si Si Co Si Si Co Si Si Co Si Si Co Si Si Co Si Si Co Si Si Co Si Si Co Si Si Co Si Si Co Si Si Co Si Si Co Co Si Si Co Si Si Co Si Si Co Si Si Co Si Si Co Si Si Co Si Si Co Si Si Co Si Si Co Si Si Co Si Si Co Si Si Co Si Si Co Si Si Co Si Si Co Si Si Co Si Si Co Si Si Co Si Si Co Si Si Co Si Si Co Si Si Co Si Si Co Co Si Si Co Si Si Co Si Si Co Si Si Co Si Si Co Si Si Co Si Si Co Si Si Co Si Si Co Si Si Co Si Si Co Si Si Co Si Si Co Si Si Co Si Si Co Si Si Co Si Si Co Si Si Co Si Si Co Si Si Co Si Si Co Si Si Co Si Si Co H", "lowest_form_A": [[0.94, 6.16, 0.24], [2.82, 4.99, 0.6], [0.94, 3.66, 0.82], [2.82, 9.24, 1.07], [0.94, 8.1, 1.35], [2.82, 6.86, 1.88], [0.94, 1.26, 1.99], [0.94, 6.9, 22.99], [2.82, 1.22, 23.1], [0.94, 2.46, 23.63], [2.82, 3.6, 23.9], [0.94, 9.29, 24.16], [2.82, 10.62, 24.38], [0.94, 0.52, 24.74], [4.7, 6.16, 0.24], [6.58, 4.99, 0.6], [4.7, 3.66, 0.82], [6.58, 9.24, 1.07], [4.7, 8.1, 1.35], [6.58, 6.86, 1.88], [4.7, 1.26, 1.99], [4.7, 6.9, 22.99], [6.58, 1.22, 23.1], [4.7, 2.46, 23.63], [6.58, 3.6, 23.9], [4.7, 9.29, 24.16], [6.58, 10.62, 24.38], [4.7, 0.52, 24.74], [8.46, 6.16, 0.24], [10.34, 4.99, 0.6], [8.46, 3.66, 0.82], [10.34, 9.24, 1.07], [8.46, 8.1, 1.35], [10.34, 6.86, 1.88], [8.46, 1.26, 1.99], [8.46, 6.9, 22.99], [10.34, 1.22, 23.1], [8.46, 2.46, 23.63], [10.34, 3.6, 23.9], [8.46, 9.29, 24.16], [10.34, 10.62, 24.38], [8.46, 0.52, 24.74], [2.82, 0.0, 2.1], [0.94, 9.98, 2.71], [2.82, 4.38, 2.75], [0.94, 3.14, 3.11], [2.82, 1.87, 3.57], [0.94, 7.49, 3.61], [2.82, 6.26, 4.07], [2.82, 10.66, 4.41], [0.94, 5.0, 4.5], [0.94, 9.41, 4.88], [0.95, 2.52, 5.36], [2.82, 8.15, 5.38], [2.82, 1.25, 5.76], [0.94, 0.0, 6.21], [2.83, 5.63, 6.27], [0.95, 4.37, 6.73], [0.95, 8.75, 7.09], [2.83, 3.1, 7.14], [2.83, 7.49, 7.6], [2.83, 0.63, 7.99], [0.95, 6.24, 8.08], [0.95, 10.64, 8.4], [2.83, 9.41, 8.86], [0.96, 3.76, 8.92], [2.84, 2.48, 9.4], [0.95, 1.25, 9.71], [2.83, 6.92, 9.76], [0.95, 5.63, 10.39], [2.83, 4.36, 10.5], [0.94, 10.05, 10.59], [2.83, 8.81, 11.11], [0.95, 7.67, 11.4], [2.85, 1.95, 11.68], [0.93, 0.67, 11.86], [2.72, 10.72, 12.23], [2.83, 5.13, 12.73], [0.95, 6.3, 13.09], [2.84, 7.63, 13.3], [0.95, 2.05, 13.54], [2.83, 3.18, 13.83], [0.95, 4.42, 14.36], [2.82, 10.02, 14.5], [0.95, 11.28, 14.56], [2.82, 1.3, 15.21], [0.95, 6.9, 15.24], [2.83, 8.14, 15.6], [0.95, 9.41, 16.06], [2.83, 3.78, 16.1], [0.95, 5.01, 16.56], [0.95, 0.62, 16.9], [2.83, 6.28, 16.99], [2.82, 1.87, 17.38], [2.83, 8.75, 17.85], [0.94, 3.13, 17.88], [0.94, 10.02, 18.25], [2.82, 11.27, 18.71], [0.95, 5.64, 18.76], [2.82, 6.9, 19.22], [2.82, 2.52, 19.59], [0.94, 8.17, 19.62], [0.94, 3.78, 20.1], [0.94, 10.64, 20.47], [2.82, 5.03, 20.57], [2.82, 0.63, 20.91], [0.94, 1.86, 21.36], [2.82, 7.51, 21.4], [0.94, 8.77, 21.87], [2.82, 10.02, 22.23], [0.94, 4.34, 22.26], [2.82, 5.64, 22.88], [6.58, 0.0, 2.1], [4.7, 9.98, 2.72], [6.58, 4.38, 2.75], [4.7, 3.13, 3.11], [6.58, 1.87, 3.57], [4.7, 7.5, 3.61], [6.58, 6.26, 4.07], [6.58, 10.66, 4.41], [4.7, 5.0, 4.5], [4.7, 9.41, 4.88], [4.7, 2.52, 5.36], [6.58, 8.15, 5.38], [6.58, 1.26, 5.76], [4.7, 0.0, 6.22], [6.58, 5.63, 6.27], [4.7, 4.37, 6.73], [4.71, 8.76, 7.1], [6.58, 3.1, 7.14], [6.58, 7.49, 7.6], [6.58, 0.63, 7.99], [4.71, 6.24, 8.08], [4.71, 10.65, 8.42], [6.59, 9.41, 8.86], [4.71, 3.76, 8.92], [6.58, 2.48, 9.4], [4.71, 1.22, 9.79], [6.59, 6.92, 9.77], [4.71, 5.63, 10.39], [6.59, 4.36, 10.5], [4.71, 10.03, 10.59], [6.59, 8.81, 11.11], [4.71, 7.66, 11.4], [6.57, 1.95, 11.68], [4.71, 0.55, 11.98], [6.7, 10.72, 12.23], [6.59, 5.13, 12.73], [4.71, 6.3, 13.09], [6.58, 7.63, 13.3], [4.71, 2.04, 13.58], [6.59, 3.18, 13.83], [4.71, 4.43, 14.36], [6.6, 10.02, 14.5], [4.71, 11.29, 14.67], [6.6, 1.31, 15.21], [4.71, 6.9, 15.24], [6.59, 8.14, 15.6], [4.71, 9.4, 16.09], [6.59, 3.78, 16.1], [4.71, 5.01, 16.56], [4.71, 0.62, 16.94], [6.58, 6.27, 16.99], [6.59, 1.87, 17.38], [6.58, 8.75, 17.85], [4.7, 3.13, 17.88], [4.7, 10.02, 18.27], [6.58, 11.28, 18.71], [4.7, 5.64, 18.76], [6.58, 6.9, 19.22], [6.58, 2.52, 19.59], [4.7, 8.16, 19.63], [4.7, 3.77, 20.1], [4.7, 10.64, 20.49], [6.58, 5.03, 20.57], [6.58, 0.63, 20.91], [4.7, 1.86, 21.36], [6.58, 7.51, 21.41], [4.7, 8.77, 21.87], [6.58, 10.02, 22.23], [4.7, 4.34, 22.26], [6.58, 5.64, 22.88], [10.34, 0.0, 2.1], [8.46, 9.98, 2.72], [10.34, 4.38, 2.75], [8.46, 3.14, 3.11], [10.34, 1.87, 3.57], [8.46, 7.49, 3.61], [10.34, 6.26, 4.07], [10.34, 10.66, 4.41], [8.46, 5.0, 4.5], [8.46, 9.41, 4.88], [8.46, 2.52, 5.36], [10.34, 8.15, 5.38], [10.34, 1.26, 5.76], [8.46, 0.0, 6.21], [10.34, 5.62, 6.27], [8.46, 4.37, 6.73], [8.46, 8.75, 7.09], [10.34, 3.11, 7.12], [10.34, 7.49, 7.6], [10.35, 0.63, 7.98], [8.46, 6.24, 8.08], [8.47, 10.64, 8.4], [10.35, 9.41, 8.86], [8.46, 3.76, 8.92], [10.35, 2.5, 9.36], [8.47, 1.25, 9.71], [10.35, 6.92, 9.77], [8.46, 5.63, 10.39], [10.35, 4.37, 10.49], [8.48, 10.05, 10.59], [10.35, 8.82, 11.12], [8.47, 7.67, 11.4], [10.35, 2.01, 11.67], [8.49, 0.67, 11.86], [10.35, 10.76, 12.24], [10.35, 5.12, 12.72], [8.47, 6.3, 13.09], [10.35, 7.63, 13.3], [8.47, 2.05, 13.54], [10.35, 3.2, 13.85], [8.46, 4.42, 14.36], [10.35, 10.01, 14.47], [8.47, 11.28, 14.56], [10.35, 1.3, 15.2], [8.47, 6.9, 15.24], [10.35, 8.15, 15.6], [8.47, 9.41, 16.06], [10.35, 3.78, 16.1], [8.47, 5.01, 16.56], [8.47, 0.62, 16.9], [10.34, 6.28, 16.99], [10.34, 1.86, 17.36], [10.34, 8.75, 17.85], [8.47, 3.13, 17.88], [8.46, 10.02, 18.25], [10.34, 11.28, 18.71], [8.46, 5.64, 18.76], [10.34, 6.9, 19.22], [10.34, 2.51, 19.59], [8.46, 8.17, 19.62], [8.46, 3.78, 20.1], [8.46, 10.64, 20.48], [10.34, 5.03, 20.57], [10.34, 0.63, 20.91], [8.46, 1.86, 21.36], [10.34, 7.51, 21.4], [8.46, 8.77, 21.87], [10.34, 10.02, 22.23], [8.46, 4.35, 22.26], [10.34, 5.64, 22.88], [4.71, 10.71, 13.11]], "top_of_the_easiest_route_A": [[0.94, 6.16, 0.24], [2.82, 4.99, 0.6], [0.94, 3.66, 0.82], [2.82, 9.24, 1.07], [0.94, 8.1, 1.35], [2.82, 6.86, 1.88], [0.94, 1.26, 1.99], [0.94, 6.9, 22.99], [2.82, 1.22, 23.1], [0.94, 2.46, 23.63], [2.82, 3.6, 23.9], [0.94, 9.29, 24.16], [2.82, 10.62, 24.38], [0.94, 0.52, 24.74], [4.7, 6.16, 0.24], [6.58, 4.99, 0.6], [4.7, 3.66, 0.82], [6.58, 9.24, 1.07], [4.7, 8.1, 1.35], [6.58, 6.86, 1.88], [4.7, 1.26, 1.99], [4.7, 6.9, 22.99], [6.58, 1.22, 23.1], [4.7, 2.46, 23.63], [6.58, 3.6, 23.9], [4.7, 9.29, 24.16], [6.58, 10.62, 24.38], [4.7, 0.52, 24.74], [8.46, 6.16, 0.24], [10.34, 4.99, 0.6], [8.46, 3.66, 0.82], [10.34, 9.24, 1.07], [8.46, 8.1, 1.35], [10.34, 6.86, 1.88], [8.46, 1.26, 1.99], [8.46, 6.9, 22.99], [10.34, 1.22, 23.1], [8.46, 2.46, 23.63], [10.34, 3.6, 23.9], [8.46, 9.29, 24.16], [10.34, 10.62, 24.38], [8.46, 0.52, 24.74], [2.81, 0.0, 2.1], [0.93, 9.98, 2.72], [2.8, 4.38, 2.75], [0.92, 3.13, 3.11], [2.8, 1.87, 3.58], [0.91, 7.5, 3.62], [2.79, 6.27, 4.08], [2.79, 10.66, 4.41], [0.91, 5.0, 4.5], [0.9, 9.41, 4.88], [0.9, 2.52, 5.35], [2.78, 8.15, 5.4], [2.77, 1.25, 5.76], [0.89, -0.0, 6.23], [2.76, 5.63, 6.27], [0.88, 4.37, 6.72], [0.87, 8.76, 7.1], [2.76, 3.11, 7.13], [2.75, 7.5, 7.62], [2.75, 0.63, 7.99], [0.86, 6.24, 8.06], [0.87, 10.64, 8.42], [2.74, 9.4, 8.9], [0.85, 3.75, 8.9], [2.74, 2.49, 9.38], [0.86, 1.25, 9.75], [2.74, 6.9, 9.78], [0.83, 5.61, 10.36], [2.71, 4.36, 10.49], [0.84, 10.06, 10.61], [2.69, 8.77, 11.22], [0.74, 7.63, 11.25], [2.75, 1.97, 11.66], [0.84, 0.64, 11.91], [2.7, 10.75, 12.28], [3.0, 5.12, 12.7], [1.12, 6.38, 13.05], [3.1, 7.52, 13.5], [1.04, 2.04, 13.57], [2.92, 3.2, 13.83], [1.06, 4.46, 14.33], [2.96, 10.03, 14.52], [1.07, 11.28, 14.6], [2.93, 1.31, 15.2], [1.06, 6.92, 15.24], [2.96, 8.15, 15.64], [1.06, 9.41, 16.07], [2.92, 3.78, 16.09], [1.04, 5.03, 16.54], [1.03, 0.62, 16.9], [2.92, 6.27, 17.0], [2.9, 1.88, 17.37], [2.9, 8.76, 17.87], [1.02, 3.14, 17.87], [1.01, 10.03, 18.26], [2.89, 11.28, 18.71], [1.0, 5.64, 18.74], [2.88, 6.9, 19.22], [2.87, 2.52, 19.59], [1.0, 8.17, 19.62], [0.98, 3.78, 20.09], [0.98, 10.64, 20.48], [2.86, 5.03, 20.57], [2.85, 0.63, 20.91], [0.97, 1.87, 21.36], [2.84, 7.51, 21.41], [0.96, 8.78, 21.87], [2.84, 10.02, 22.23], [0.96, 4.34, 22.26], [2.83, 5.64, 22.88], [6.57, 0.0, 2.1], [4.68, 9.98, 2.72], [6.56, 4.38, 2.75], [4.68, 3.13, 3.11], [6.56, 1.87, 3.58], [4.67, 7.5, 3.62], [6.55, 6.26, 4.07], [6.54, 10.66, 4.41], [4.67, 5.0, 4.5], [4.66, 9.41, 4.89], [4.65, 2.52, 5.36], [6.54, 8.15, 5.39], [6.52, 1.25, 5.76], [4.65, -0.01, 6.24], [6.52, 5.63, 6.26], [4.64, 4.38, 6.72], [4.63, 8.76, 7.1], [6.51, 3.1, 7.13], [6.51, 7.5, 7.6], [6.49, 0.62, 7.99], [4.63, 6.24, 8.07], [4.61, 10.63, 8.44], [6.5, 9.4, 8.88], [4.61, 3.76, 8.91], [6.49, 2.49, 9.37], [4.61, 1.24, 9.75], [6.49, 6.92, 9.77], [4.6, 5.62, 10.39], [6.47, 4.35, 10.5], [4.59, 10.03, 10.64], [6.49, 8.81, 11.13], [4.62, 7.64, 11.42], [6.5, 1.96, 11.66], [4.59, 0.64, 11.91], [6.46, 10.74, 12.26], [6.79, 5.1, 12.7], [4.89, 6.26, 13.08], [6.71, 7.61, 13.32], [4.8, 2.03, 13.56], [6.69, 3.17, 13.83], [4.82, 4.41, 14.36], [6.71, 10.02, 14.48], [4.83, 11.28, 14.61], [6.69, 1.3, 15.21], [4.85, 6.88, 15.27], [6.7, 8.15, 15.6], [4.83, 9.42, 16.08], [6.68, 3.78, 16.09], [4.8, 5.0, 16.56], [4.79, 0.62, 16.91], [6.68, 6.27, 17.0], [6.67, 1.87, 17.38], [6.66, 8.76, 17.85], [4.78, 3.13, 17.88], [4.78, 10.03, 18.27], [6.66, 11.28, 18.71], [4.76, 5.64, 18.76], [6.64, 6.9, 19.22], [6.63, 2.52, 19.59], [4.76, 8.17, 19.63], [4.74, 3.78, 20.1], [4.74, 10.64, 20.49], [6.62, 5.03, 20.57], [6.61, 0.63, 20.91], [4.73, 1.86, 21.36], [6.6, 7.51, 21.41], [4.72, 8.78, 21.87], [6.6, 10.02, 22.23], [4.71, 4.35, 22.26], [6.58, 5.64, 22.88], [10.33, 0.0, 2.1], [8.44, 9.98, 2.72], [10.32, 4.38, 2.75], [8.44, 3.13, 3.11], [10.32, 1.87, 3.57], [8.43, 7.5, 3.61], [10.31, 6.26, 4.07], [10.3, 10.66, 4.41], [8.42, 5.0, 4.5], [8.42, 9.41, 4.88], [8.41, 2.51, 5.36], [10.29, 8.15, 5.38], [10.29, 1.25, 5.76], [8.41, -0.0, 6.22], [10.28, 5.62, 6.26], [8.4, 4.37, 6.72], [8.39, 8.76, 7.1], [10.28, 3.1, 7.12], [10.26, 7.49, 7.59], [10.27, 0.62, 7.98], [8.37, 6.24, 8.06], [8.38, 10.64, 8.41], [10.25, 9.41, 8.85], [8.36, 3.75, 8.91], [10.25, 2.49, 9.37], [8.37, 1.24, 9.74], [10.2, 6.9, 9.74], [8.35, 5.61, 10.39], [10.22, 4.35, 10.5], [8.35, 10.06, 10.61], [10.22, 8.83, 11.08], [8.37, 7.66, 11.39], [10.26, 1.96, 11.65], [8.35, 0.65, 11.9], [10.21, 10.74, 12.25], [10.54, 5.15, 12.7], [8.63, 6.3, 13.07], [10.44, 7.65, 13.3], [8.58, 2.04, 13.57], [10.46, 3.21, 13.82], [8.57, 4.42, 14.35], [10.47, 10.03, 14.48], [8.58, 11.28, 14.6], [10.45, 1.31, 15.19], [8.58, 6.9, 15.23], [10.46, 8.15, 15.6], [8.58, 9.41, 16.07], [10.44, 3.79, 16.09], [8.56, 5.01, 16.55], [8.55, 0.62, 16.9], [10.43, 6.28, 16.99], [10.42, 1.88, 17.36], [10.42, 8.76, 17.85], [8.54, 3.13, 17.88], [8.54, 10.02, 18.26], [10.41, 11.28, 18.71], [8.52, 5.64, 18.75], [10.4, 6.9, 19.21], [10.39, 2.52, 19.58], [8.52, 8.17, 19.62], [8.5, 3.78, 20.09], [8.5, 10.64, 20.48], [10.38, 5.03, 20.57], [10.37, 0.64, 20.91], [8.49, 1.86, 21.36], [10.36, 7.51, 21.4], [8.48, 8.77, 21.87], [10.36, 10.02, 22.23], [8.47, 4.35, 22.26], [10.34, 5.64, 22.87], [1.88, 8.2, 12.48]]}, "run_times": ["search for forms and paths on the learned potential PET-MAD (253 atoms): 17,288 s on 16 vCPUs (AMD EPYC).", "r²SCAN relaxations of forms, paths and saddles in the DFT code, 11 runs (253 atoms): 15 to 142 s each on one H100.", "force constants on the learned potential PET-MAD, from which DFT's optimiser starts, 7 runs (253 atoms): 88 to 432 s each on 8 vCPUs (AMD EPYC, Intel Xeon).", "search for forms and paths on the learned potential PET-MAD, 10 runs (97 to 253 atoms): 4 to 790 s each on 8 vCPUs (AMD EPYC, Intel Xeon).", "r²SCAN single point, with a search for lower electronic states, in the DFT code, 7 runs (253 atoms): 67 to 77 s each on one H100.", "PBEsol stresses of the perfect crystal, for its lattice, in the DFT code (3 atoms): 6 s on 16 vCPUs (AMD EPYC).", "PBEsol single point, with a search for lower electronic states, in the DFT code, 4 runs (252 to 253 atoms): 41 to 51 s each on one H100.", "RPBE stresses of the perfect crystal, for its lattice, in the DFT code (3 atoms): 6 s on 16 vCPUs (AMD EPYC).", "RPBE single point, with a search for lower electronic states, in the DFT code, 4 runs (252 to 253 atoms): 39 to 48 s each on one H100.", "r²SCAN single point, with a search for lower electronic states, in the DFT code (252 atoms): 60 s on one H200.", "r²SCAN relaxations of forms, paths and saddles in the DFT code, 2 runs (97 atoms): 237 to 1,805 s each on 8 vCPUs (Intel Xeon).", "r²SCAN single point, with a search for lower electronic states, in the DFT code, 3 runs (96 to 97 atoms): 340 to 692 s each on 8 vCPUs (AMD EPYC, Intel Xeon).", "PBEsol single point, with a search for lower electronic states, in the DFT code, 3 runs (96 to 97 atoms): 219 to 240 s each on 8 vCPUs (AMD EPYC, Intel Xeon).", "RPBE single point, with a search for lower electronic states, in the DFT code, 3 runs (96 to 97 atoms): 174 to 239 s each on 8 vCPUs (AMD EPYC, Intel Xeon)."]}